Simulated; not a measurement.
{"material": "P4/mmm TiAlN₂(001) [rock salt (100)] on Pnnm FeAs₂(101)", "family": "metals on semiconductors and insulators", "design": {"substrate": "FeAs2", "film": "TiAlN2", "fit": 1}, "method": "One abrupt interface between two stoichiometric slabs in vacuum, at 0 K, with the film strained to the substrate. Indices are on the axes of each space group's standard setting. Each crystal was relaxed beforehand in r²SCAN+rVV10 in VASP. The learned potential PET-MAD ranked its faces and endings, and with D3 chose the arrangement, and but for magnetic metals and some other magnets set the film's thinning and inner displacements and each slab's far face, which DFT holds as they are. r²SCAN+rVV10 in our DFT code (PAW, 480 eV, dipole correction) relaxed up to 6 Å on each side of the interface, and the same atoms of each slab alone, for up to three pairs of endings. The values are those of the pair with the highest work of separation less the cost of its two cuts, which is the potential's less what the bare slabs gain in DFT. Band edges are those of the unstrained bulk crystals in HSE06, plus any spin–orbit shift from r²SCAN in VASP, lined up by the atoms' potentials in each slab's middle, and followed to the interface along any field there.", "check_against_measurements": {"summary": "The barriers were compared with published measurements on 249 pairs, whatever face was measured and with a pair's two barriers related by its measured gap, and were 0.45 eV off for electrons and 0.53 for holes (root mean square), with the largest misses on wide gaps. Their differences between two substrates under one metal beat predicting none, though for electrons only narrowly without the gaps of over 5 eV, but those between two metals on one substrate didn't: they were 0.44 eV off against 0.38, though 70% of those measured at 0.2 eV or more had the right sign. The works were compared with those of 62 pairs, mostly from liquid drops on ceramics or glass and then raised by 28% (the median by which the solid metals' calculated surface energies exceed their liquids' measured surface tensions), and were 0.76 J/m² too high on average, most of all on nitrides, SiC and diamond, and their differences were worse than predicting none (1.04 against 0.54 J/m²). The dipole is unchecked. Where two metals' barriers were calculated to differ by 0.65 eV or more, the measured difference was typically a third of that, so a ranking of metals is the calculation's, and may not hold in real contacts. The 25 electron barriers that were calculated at 0.6 eV or less, with 1.5 eV or more for holes, were 0.5 eV too low on average. About a fifth of the library was added after this comparison: most of its magnets, ordered alloys and semimetals, every crystal of over 24 atoms, and those with Pr, Nd or a noble gas. Eleven electron barriers with those metals, seven of them Cr's, were then 0.77 eV off, or 0.43 without Cr on BN, which was 2.2 eV too low. Three more were stopped unfinished.", "properties": {"electron barrier": {"bar": "missed, with an error in a change of substrate of 0.63 eV, against a bar of 0.40 and 1.31 for predicting no change", "least_change_taken_as_resolved": "0.65 eV"}, "hole barrier": {"bar": "missed, with an error in a change of substrate of 0.80 eV, against a bar of 0.40 and 1.71 for predicting no change", "least_change_taken_as_resolved": "0.8 eV"}}, "failed": {"a barrier's change between two metals on one substrate": "an error of 0.44 eV, against a bar of 0.40 and 0.38 for predicting no change", "work of separation": "an error in a change of 1.04 J/m², against a bar of 0.45 and 0.54 for predicting no change"}}, "known_limit": "Against measurements of liquid metals on crystals with a gap, this method's works of separation did worse than predicting no change. They are those of ideal, clean faces, and can be many times the measured ones, above all on diamond, SiC and nitrides.", "warnings": ["FeAs₂ is taken to have no magnetic order, and so has no spin here, whether or not r²SCAN would give it a moment.", "Under this face, TiAlN₂'s ordered cell has planes with unlike shares of Al and Ti, where a random alloy's are alike. So its bare levels and the values belong to this ordering and ending, and needn't be the alloy's.", "TiAlN₂ is a small ordered cell, which stands for a crystal whose mixed atoms are usually disordered.", "Nothing tests how far the two crystals would react in time, or whether this interface could be grown. Other faces, endings or oxygen contents can give very different values."], "caution": "Some of these results are doubtful; see the notes after them.", "substrate": {"formula": "FeAs2", "space_group": "Pnnm", "lattice_lengths_A": [5.241, 5.952, 2.864], "face": "(101)", "cells_in_the_ending": 1, "outer_planes_before_relaxing": "As₂, Fe₂ at 0.4 Å, As₂ at 0.9 Å, As₂ at 2.5 Å", "on_the_relaxed_bare_face": "each element's outermost atom lies at a depth of 0.0 Å for As and 0.5 Å for Fe", "hse06_gap_eV": 1.32, "r2scan_rvv10_gap_without_spin_orbit_coupling_eV": 0.52, "spin_orbit_coupling_included": true, "bare_ionisation_energy_eV": 5.39, "bare_electron_affinity_eV": 4.06}, "film": {"formula": "TiAlN2", "space_group": "P4/mmm", "lattice_lengths_A": [2.923, 2.923, 4.207], "face": "(001)", "cells_in_the_ending": 1, "outer_planes_before_relaxing": "TiN, AlN at 2.1 Å", "on_the_relaxed_bare_face": "each element's outermost atom lies at a depth of 0.0 Å for N, 0.0 Å for Ti and 2.0 Å for Al", "note": "The lattice lengths are the unstrained crystal's, and the bare levels the strained film's.", "bare_work_function_eV": 1.73}, "fit": "4 cells of TiAlN₂(001) on 1 of FeAs₂(101), with [010] along [010], in 35.5 Å² and 102 atoms; the film is strained by +2.1% and +1.8% in the plane and −1.0% along its normal", "values": {"electron_barrier_eV": 0.49, "hole_barrier_eV": 0.83, "work_of_separation_J_per_m2": 2.41, "shortest_distance_across_A": 1.97, "interface_dipole_eV": -2.82}, "standard_errors": {"electron_barrier_eV": 0.2, "hole_barrier_eV": 0.2, "interface_dipole_eV": 0.2}, "definitions": {"electron_barrier_eV": "The substrate's conduction edge less the Fermi level.", "hole_barrier_eV": "The Fermi level less the substrate's valence edge.", "work_of_separation_J_per_m2": "The energy to part the interface into two relaxed slabs, with the film still strained.", "shortest_distance_across_A": "The shortest distance between an atom of the substrate and one of the film.", "interface_dipole_eV": "How far joining raises the film's levels against the substrate's, from where a common vacuum level puts them.", "standard_errors": "Rough allowances for tied endings, a field in a slab, charge in r²SCAN's bands or a semimetal's gap on the k-mesh. They aren't statistical, and leave out the method's own error."}, "search": ["the learned potential PET-MAD, with D3's dispersion, relaxed 32 placings of 2 pairs of endings, and has a work of separation of 2.35 J/m² for this one", "FeAs₂ ends, before relaxing and in one cell of its face, in As₂, Fe₂ at 0.4 Å, As₂ at 0.9 Å, As₂ at 2.5 Å", "TiAlN₂ ends, before relaxing and in one cell of its face, in TiN, AlN at 2.1 Å", "TiAlN₂'s indices are on its ordered cell's axes, and its (001) is the (100) face of its parent rock salt"], "other_endings": ["in the same DFT with TiAlN₂ ending in AlN, TiN at 2.1 Å, which ranks 0.48 J/m² behind: electron barrier 0.89 eV, hole barrier 0.44 eV, dipole −2.05 eV and work of separation 1.92 J/m², with a bare work function of 2.89 eV for TiAlN₂ and Al–Fe nearest across (its joined cell's furthest atom, of Al, moved 0.99 Å; less sure, for states deep in a bare slab's gap)"], "bonding": "shortest distance across 1.97 Å (N–Fe, the film's atom first); contacts within 1.17 times their covalent radii and 0.7 Å of both atoms' shortest: N–Fe 5.6 per nm² at 1.97 Å, Ti–As 11.3 per nm² at 2.58–2.77 Å", "structure": {"cell_A": [[5.952, 0.0, 0.0], [0.0, 5.972, 0.0], [0.0, 0.0, 48.0]], "symbols": "As As Fe Fe As As As As Fe Fe As As As As Fe Fe As As As As Fe Fe As As As As Fe Fe As As As As Fe Fe As As As As Fe Fe As As As As Fe Fe As As As As Fe Fe As As Al N Ti N Al N Ti N Al N Ti N Al N Ti N Al N Ti N Al N Ti N Al N Ti N Al N Ti N Al N Ti N Al N Ti N Al N Ti N Al N Ti N", "substrate_atoms": 54, "positions_from_the_learned_potential_A": [[2.11, 4.21, 7.4], [0.87, 1.22, 7.41], [0.06, 5.09, 7.83], [2.92, 2.1, 7.84], [3.81, 5.94, 7.98], [5.12, 2.96, 7.98], [2.16, 2.83, 9.85], [0.82, 5.81, 9.85], [5.94, 3.64, 10.28], [2.99, 0.65, 10.28], [3.81, 4.5, 10.69], [5.12, 1.51, 10.69], [2.16, 1.44, 12.32], [0.82, 4.43, 12.32], [0.0, 2.27, 12.77], [2.98, 5.25, 12.77], [3.79, 3.09, 13.22], [5.13, 0.1, 13.22], [2.16, 0.07, 14.84], [0.82, 3.06, 14.84], [0.0, 0.89, 15.28], [2.98, 3.88, 15.28], [3.79, 1.71, 15.73], [5.13, 4.7, 15.73], [2.16, 4.67, 17.35], [0.82, 1.68, 17.35], [0.0, 5.49, 17.8], [2.98, 2.51, 17.8], [3.79, 0.34, 18.25], [5.13, 3.33, 18.25], [2.16, 3.3, 19.86], [0.82, 0.31, 19.86], [0.0, 4.12, 20.31], [2.98, 1.13, 20.31], [3.79, 4.94, 20.76], [5.13, 1.95, 20.76], [2.16, 1.92, 22.38], [0.82, 4.91, 22.38], [0.0, 2.75, 22.82], [2.98, 5.73, 22.82], [3.79, 3.57, 23.27], [5.13, 0.58, 23.27], [2.13, 0.52, 24.87], [0.84, 3.5, 24.87], [0.03, 1.37, 25.34], [2.94, 4.35, 25.34], [3.79, 2.13, 25.74], [5.14, 5.12, 25.74], [2.14, 5.13, 27.53], [0.84, 2.14, 27.53], [0.01, 0.08, 28.31], [2.97, 3.07, 28.31], [3.78, 0.92, 27.87], [5.15, 3.91, 27.88], [2.97, 3.13, 40.51], [4.45, 1.63, 40.6], [4.45, 1.63, 38.47], [2.96, 3.12, 38.46], [2.97, 3.12, 36.41], [4.45, 1.63, 36.41], [4.45, 1.63, 34.35], [2.96, 3.12, 34.37], [2.95, 3.13, 32.29], [4.45, 1.63, 32.32], [4.49, 1.67, 30.22], [2.96, 3.13, 30.31], [5.94, 3.13, 40.51], [1.47, 1.63, 40.6], [1.48, 1.63, 38.47], [5.94, 3.12, 38.46], [5.94, 3.12, 36.41], [1.48, 1.63, 36.41], [1.48, 1.63, 34.35], [5.94, 3.12, 34.38], [5.95, 3.13, 32.32], [1.48, 1.63, 32.32], [1.5, 1.61, 30.15], [0.0, 3.12, 30.4], [2.97, 0.14, 40.51], [4.45, 4.62, 40.6], [4.45, 4.62, 38.47], [2.96, 0.14, 38.46], [2.97, 0.14, 36.41], [4.45, 4.62, 36.41], [4.45, 4.62, 34.35], [2.96, 0.14, 34.38], [2.96, 0.14, 32.31], [4.45, 4.62, 32.32], [4.41, 4.66, 30.22], [2.95, 0.13, 30.4], [5.94, 0.14, 40.51], [1.47, 4.62, 40.6], [1.48, 4.62, 38.47], [5.94, 0.14, 38.46], [5.94, 0.14, 36.41], [1.48, 4.62, 36.41], [1.48, 4.62, 34.35], [5.94, 0.14, 34.37], [0.01, 0.14, 32.29], [1.47, 4.62, 32.32], [1.45, 4.6, 30.14], [5.95, 0.15, 30.31]], "relaxed_positions_A": [[2.11, 4.21, 7.4], [0.87, 1.22, 7.41], [0.06, 5.09, 7.83], [2.92, 2.1, 7.84], [3.81, 5.94, 7.98], [5.12, 2.96, 7.98], [2.16, 2.83, 9.85], [0.82, 5.81, 9.85], [5.94, 3.64, 10.28], [2.99, 0.65, 10.28], [3.81, 4.5, 10.69], [5.12, 1.51, 10.69], [2.16, 1.44, 12.32], [0.82, 4.43, 12.32], [0.0, 2.27, 12.77], [2.98, 5.25, 12.77], [3.79, 3.09, 13.22], [5.13, 0.1, 13.22], [2.16, 0.07, 14.84], [0.82, 3.06, 14.84], [0.0, 0.89, 15.28], [2.98, 3.88, 15.28], [3.79, 1.71, 15.73], [5.13, 4.7, 15.73], [2.16, 4.67, 17.35], [0.82, 1.68, 17.35], [0.0, 5.49, 17.8], [2.98, 2.51, 17.8], [3.79, 0.34, 18.25], [5.13, 3.33, 18.25], [2.16, 3.3, 19.86], [0.82, 0.31, 19.86], [0.0, 4.12, 20.31], [2.98, 1.13, 20.31], [3.79, 4.94, 20.76], [5.13, 1.95, 20.76], [2.16, 1.92, 22.38], [0.82, 4.91, 22.38], [0.0, 2.75, 22.82], [2.98, 5.73, 22.82], [3.79, 3.57, 23.27], [5.13, 0.58, 23.27], [2.14, 0.51, 24.87], [0.84, 3.49, 24.87], [0.05, 1.38, 25.32], [2.92, 4.37, 25.32], [3.8, 2.12, 25.77], [5.12, 5.11, 25.77], [2.14, 5.01, 27.57], [0.83, 2.02, 27.57], [0.01, 0.01, 28.45], [2.96, 2.99, 28.45], [3.77, 0.86, 27.91], [5.15, 3.85, 27.91], [2.97, 3.06, 40.64], [4.45, 1.56, 40.72], [4.46, 1.56, 38.6], [2.97, 3.06, 38.59], [2.97, 3.06, 36.54], [4.46, 1.56, 36.54], [4.46, 1.56, 34.48], [2.97, 3.06, 34.48], [2.96, 3.05, 32.38], [4.45, 1.56, 32.42], [4.49, 1.59, 30.28], [2.96, 3.06, 30.41], [5.95, 3.06, 40.64], [1.48, 1.56, 40.72], [1.48, 1.56, 38.6], [5.94, 3.06, 38.59], [5.95, 3.06, 36.54], [1.48, 1.56, 36.54], [1.48, 1.56, 34.48], [5.95, 3.06, 34.49], [5.95, 3.06, 32.42], [1.48, 1.56, 32.41], [1.48, 1.55, 30.22], [0.01, 3.04, 30.52], [2.97, 0.07, 40.64], [4.45, 4.55, 40.72], [4.46, 4.55, 38.6], [2.97, 0.07, 38.59], [2.97, 0.07, 36.54], [4.46, 4.55, 36.54], [4.46, 4.55, 34.48], [2.97, 0.07, 34.49], [2.96, 0.07, 32.42], [4.46, 4.54, 32.42], [4.42, 4.57, 30.28], [2.95, 0.05, 30.52], [5.95, 0.07, 40.64], [1.48, 4.55, 40.72], [1.48, 4.55, 38.6], [5.94, 0.07, 38.59], [5.95, 0.07, 36.54], [1.48, 4.55, 36.54], [1.48, 4.55, 34.48], [5.95, 0.07, 34.48], [0.01, 0.07, 32.38], [1.48, 4.55, 32.41], [1.48, 4.54, 30.22], [5.95, 0.07, 30.41]], "largest_force_eV_per_A": 0.064}, "notes_on_the_results": {"warnings": ["Alone, the slab of FeAs₂ has states deep in its gap, as a face that isn't fully reconstructed does. Its bare levels, the dipole and the work may therefore be far from a real surface's, and so may the line-up where the crystals hardly bond.", "The Fermi level has reached r²SCAN's own conduction band, whose carriers hold it back, so the barriers are less sure. The edges are read just behind the relaxed atoms."]}, "run_times": ["structure search with the learned potential PET-MAD and D3 (102 atoms): 171 s on 16 vCPUs (AMD EPYC).", "r²SCAN+rVV10 potentials and edges of a bulk crystal in our DFT code (6 atoms): 11 s on 16 vCPUs (AMD EPYC).", "HSE06 band edges of a bulk crystal in our DFT code (6 atoms): 8 s on 16 vCPUs (AMD EPYC).", "r²SCAN+rVV10 relaxation of a slab in our DFT code, 5 runs (48 to 102 atoms): 63 to 607 s each on 16 vCPUs (AMD EPYC, Intel Xeon).", "r²SCAN+rVV10 single point of a slab in our DFT code, 5 runs (48 to 102 atoms): 40 to 331 s each on 16 vCPUs (AMD EPYC, Intel Xeon)."]}